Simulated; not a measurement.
{"formula": "FrLi2H3", "space_group": "Cmcm", "property": "orbital make-up of the electronic states", "method": {"name": "r²SCAN, with Löwdin's projections of the states", "program": "our DFT code", "known_error": "In our tests on 61 crystals, our DFT code and VASP agreed within 0.05 eV on a centre and 1 point on a share nine times in ten, but another choice of orbitals often changes a share by 10 to 60% of itself, and typically moves a centre by 0.1 eV, or by 0.3 for an early metal's d and 0.7 for a metal's p."}, "notes": ["Our DFT code projects the states on free atoms' orbitals, made orthogonal by Löwdin's method, and our own script averages over energy, so counts and shares are approximate.", "A shell's centre is the mean energy of the middle 80% of its filled states, over all its element's atoms, and its marks are the means around their 10% and 90% points. Its count includes its share of the bonds, so a formally empty shell has one too.", "Energies are from the valence-band top, and states are counted down to −12 eV. A shell may have gaps between its marks, so its centre is a mean and needn't be a level. Weight in a distant band can pull a mark far out, and the centre too.", "The shares of the highest filled and the lowest empty state are means over any states that are degenerate with them. Those within 0.3 eV can differ, since a flatter band nearby can outweigh that state.", "The values leave out spin–orbit coupling.", "The remaining notes are on the crystal's structure and ground state.", "Nearly all the compounds of Fr from which the hull is built are copies of like elements' compounds, so a missing competing phase is likelier than usual.", "The gap in r²SCAN is typically 20 to 30% too narrow, by our tests."], "caution": "Some of these results are doubtful; see the notes after them.", "structure": {"cell": {"a": 8.444, "b": 10.829, "c": 4.995}, "sites": [["Fr", "4c", 0, 0.1811, 0.25], ["Li", "8e", 0.3474, 0, 0], ["H", "4c", 0, 0.5679, 0.25], ["H", "8g", 0.237, 0.9132, 0.25]], "relaxed_in": "r²SCAN", "starting_structure": "a guess, made by putting other elements into another crystal's structure, with its cell estimated from like compounds, by learned potentials and a fit to DFT's volumes"}, "values": {"filled_shells": {"H 1s": {"electrons_per_atom": 1.6, "centre_eV": -0.72, "lower_mark_eV": -2.1, "upper_mark_eV": -0.1}}, "shares_within_0.3_eV_of_the_valence_band_top_percent": {"H 1s": 90, "the rest": 10}, "shares_within_0.3_eV_of_the_conduction_band_bottom_percent": {"H 1s": 4, "the rest": 96}, "shares_of_the_highest_filled_state_percent": {"H 1s": 91, "the rest": 9}, "shares_of_the_lowest_empty_state_percent": {"H 1s": 1, "the rest": 99}}, "ground_state": {"method": "r²SCAN", "program": "our DFT code", "energy_above_hull_meV_per_atom": 31, "magnetic_order": "none"}, "notes_on_the_results": {"notes": ["The rest of the states lies in shells that aren't named, such as most elements' outer s, or in no orbital, as between the atoms. At the conduction-band bottom it is so large that the named shells are a poor description. Most metals' empty p shells aren't projected on, so their neighbours' counts and shares take in part of that weight."]}, "run_times": {"this_property": ["Our DFT code, r²SCAN single point with density of states (12 atoms, 80 k-points, 891-point k-mesh for the density of states): 15 s on 16 vCPUs (Intel Xeon)."]}}